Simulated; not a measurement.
{"material": "Fm-3m Cs₂PbCl₆(111) on P-3m1 CaMg₂N₂(0001)", "family": "junctions of semiconductors and insulators", "design": {"substrate": "CaMg2N2", "film": "Cs2PbCl6", "fit": 1}, "method": "One abrupt interface between two stoichiometric slabs in vacuum, at 0 K, with the film strained to the substrate. Indices are on the axes of each space group's standard setting. Each crystal was relaxed beforehand in r²SCAN+rVV10 in VASP. The learned potential PET-MAD ranked its faces and endings, and with D3 chose the arrangement, and but for magnetic metals and some other magnets set the film's thinning and inner displacements and each slab's far face, which DFT holds as they are. r²SCAN+rVV10 in our DFT code (PAW, 480 eV, dipole correction) relaxed up to 6 Å on each side of the interface, and the same atoms of each slab alone, for up to three pairs of endings. The values are those of the pair with the highest work of separation less the cost of its two cuts, which is the potential's less what the bare slabs gain in DFT. Band edges are those of the unstrained bulk crystals in HSE06, plus any spin–orbit shift from r²SCAN in VASP, lined up by the atoms' potentials in each slab's middle, and followed to the interface along any field there.", "check_against_measurements": {"summary": "The valence offsets were compared with published measurements on 103 pairs, whatever face was measured, and the conduction offsets on 40, many of them derived from measured gaps. They were 0.91 and 0.93 eV off (root mean square). Half of the valence offsets were within 0.38 eV, but 19 missed by over 1 eV, and the worst by 3.9 eV. Sorted afterwards, those with a face that is said to be made neutral by a partly filled plane, or with a warning of a field, did no better than predicting no change, and those with a gap of over 6 eV were about 1.2 eV off. The work and the dipole are unchecked. About a fifth of the library was added after this comparison: most of its magnets, ordered alloys and semimetals, every crystal of over 24 atoms, and those with Pr, Nd or a noble gas.", "properties": {"valence offset": {"bar": "missed, with a mean error in a change of 0.92 eV, against a bar of 0.35 and 1.76 for predicting no change", "least_change_taken_as_resolved": "0.95 eV"}, "conduction offset": {"bar": "missed, with a mean error in a change of 0.70 eV, against a bar of 0.35 and 1.42 for predicting no change", "least_change_taken_as_resolved": "0.95 eV"}}}, "known_limit": "Our DFT code often warns that a k-mesh, which is shifted off Γ, lacks the crystal's symmetry. For 107 bulk crystals with that warning, the HSE06 gaps were within 0.1 eV of VASP's. Its effect on the slabs is untested.", "warnings": ["Nothing tests how far the two crystals would react in time, or whether this interface could be grown. Other faces, endings or oxygen contents can give very different values."], "caution": "Some of these results are doubtful; see the notes after them.", "substrate": {"formula": "CaMg2N2", "space_group": "P-3m1", "lattice_lengths_A": [3.523, 3.523, 6.041], "face": "(0001)", "cells_in_the_ending": 1, "outer_planes_before_relaxing": "Mg, N at 0.6 Å, Ca at 2.2 Å", "on_the_relaxed_bare_face": "each element's outermost atom lies at a depth of 0.0 Å for Mg, 0.6 Å for N and 2.2 Å for Ca", "hse06_gap_eV": 3.31, "r2scan_rvv10_gap_without_spin_orbit_coupling_eV": 2.78, "spin_orbit_coupling_included": false, "bare_ionisation_energy_eV": 3.78, "bare_electron_affinity_eV": 0.47}, "film": {"formula": "Cs2PbCl6", "space_group": "Fm-3m", "lattice_lengths_A": [10.377, 10.377, 10.377], "face": "(111)", "cells_in_the_ending": 1, "outer_planes_before_relaxing": "CsCl₃, Pb at 1.5 Å, CsCl₃ at 3.0 Å", "on_the_relaxed_bare_face": "each element's outermost atom lies at a depth of 0.0 Å for Cl, 0.0 Å for Cs and 1.5 Å for Pb", "note": "The lattice lengths are the unstrained crystal's, and the bare levels the strained film's.", "hse06_gap_eV": 2.42, "r2scan_rvv10_gap_without_spin_orbit_coupling_eV": 1.59, "spin_orbit_coupling_included": true, "bare_ionisation_energy_eV": 7.69, "bare_electron_affinity_eV": 5.27}, "fit": "1 cell of Cs₂PbCl₆(111) on 4 of CaMg₂N₂(0001), with [1-10] along [11-20], in 43.0 Å² and 96 atoms; the film is strained by −4.0% and −4.0% in the plane and +2.5% along its normal", "values": {"valence_offset_eV": -1.97, "conduction_offset_eV": -2.86, "work_of_separation_J_per_m2": 1.29, "shortest_distance_across_A": 2.63, "interface_dipole_eV": 1.94, "alignment": "staggered (type II), with the lower conduction edge in Cs₂PbCl₆ and the higher valence edge in CaMg₂N₂"}, "standard_errors": {"valence_offset_eV": 0.2, "conduction_offset_eV": 0.2, "interface_dipole_eV": 0.2}, "definitions": {"valence_offset_eV": "The film's valence edge less the substrate's.", "conduction_offset_eV": "The film's conduction edge less the substrate's.", "work_of_separation_J_per_m2": "The energy to part the interface into two relaxed slabs, with the film still strained.", "shortest_distance_across_A": "The shortest distance between an atom of the substrate and one of the film.", "interface_dipole_eV": "How far joining raises the film's levels against the substrate's, from where a common vacuum level puts them.", "standard_errors": "Rough allowances for tied endings, a field in a slab, charge in r²SCAN's bands or a semimetal's gap on the k-mesh. They aren't statistical, and leave out the method's own error."}, "search": ["the learned potential PET-MAD, with D3's dispersion, relaxed 32 placings, and has a work of separation of 1.54 J/m² for this one", "CaMg₂N₂ ends, before relaxing and in one cell of its face, in Mg, N at 0.6 Å, Ca at 2.2 Å", "Cs₂PbCl₆ ends, before relaxing and in one cell of its face, in CsCl₃, Pb at 1.5 Å, CsCl₃ at 3.0 Å"], "other_endings": [], "bonding": "shortest distance across 2.63 Å (Cl–Mg, the film's atom first); contacts within 1.17 times their covalent radii and 0.7 Å of both atoms' shortest: Cl–Mg 20.9 per nm² at 2.63–2.73 Å", "structure": {"cell_A": [[7.046, 0.0, 0.0], [-3.523, 6.102, 0.0], [0.0, 0.0, 56.0]], "symbols": "Mg N Ca N Mg Mg N Ca N Mg Mg N Ca N Mg Mg N Ca N Mg Mg N Ca N Mg Mg N Ca N Mg Mg N Ca N Mg Mg N Ca N Mg Mg N Ca N Mg Mg N Ca N Mg Mg N Ca N Mg Mg N Ca N Mg Cs Cl Cl Cl Pb Cl Cl Cl Cs Cs Cl Cl Cl Pb Cl Cl Cl Cs Cs Cl Cl Cl Pb Cl Cl Cl Cs Cs Cl Cl Cl Pb Cl Cl Cl Cs", "substrate_atoms": 60, "positions_from_the_learned_potential_A": [[1.76, 1.02, 7.42], [0.0, 2.04, 8.01], [0.01, 0.0, 9.61], [1.76, 1.02, 11.24], [0.0, 2.03, 11.78], [1.76, 1.02, 13.47], [-0.0, 2.03, 14.03], [0.0, 0.0, 15.65], [1.76, 1.02, 17.26], [-0.0, 2.03, 17.82], [1.76, 1.03, 19.55], [0.0, 2.04, 20.0], [-3.51, 6.09, 21.76], [1.76, 1.04, 23.21], [-0.11, 1.96, 24.04], [0.0, 4.07, 7.42], [-1.76, 5.09, 8.01], [-1.75, 3.06, 9.61], [0.0, 4.07, 11.24], [-1.76, 5.09, 11.78], [-0.0, 4.07, 13.47], [-1.76, 5.09, 14.03], [-1.76, 3.05, 15.65], [-0.0, 4.07, 17.26], [-1.76, 5.09, 17.82], [0.01, 4.06, 19.55], [-1.76, 5.08, 20.01], [-1.76, 3.07, 21.76], [0.02, 4.06, 23.21], [-1.76, 5.08, 24.22], [5.28, 1.02, 7.42], [3.52, 2.04, 8.01], [3.53, 0.0, 9.61], [5.29, 1.02, 11.24], [3.52, 2.03, 11.78], [5.28, 1.02, 13.47], [3.52, 2.03, 14.03], [3.52, 0.0, 15.65], [5.28, 1.02, 17.26], [3.52, 2.03, 17.82], [5.28, 1.02, 19.56], [3.52, 2.03, 20.0], [-0.01, 6.09, 21.76], [5.29, 1.01, 23.07], [3.64, 1.96, 24.04], [3.52, 4.07, 7.42], [1.76, 5.09, 8.01], [1.77, 3.06, 9.61], [3.52, 4.07, 11.24], [1.76, 5.09, 11.78], [3.52, 4.07, 13.47], [1.76, 5.09, 14.03], [1.76, 3.05, 15.65], [3.52, 4.07, 17.26], [1.76, 5.09, 17.82], [3.52, 4.06, 19.55], [1.76, 5.08, 20.0], [1.76, 3.05, 21.81], [3.51, 4.05, 23.21], [1.76, 5.21, 24.04], [-1.76, 5.05, 48.58], [0.03, 2.02, 48.57], [3.5, 2.02, 48.57], [1.76, 5.03, 48.58], [5.29, 0.99, 47.11], [-0.0, 6.06, 45.61], [3.54, 6.06, 45.6], [5.29, 3.03, 45.6], [1.77, 3.02, 45.47], [5.29, 0.98, 42.49], [3.52, 4.06, 42.44], [-0.01, 4.02, 42.44], [1.78, 0.98, 42.44], [1.77, 3.02, 40.94], [0.01, 1.98, 39.44], [3.54, 2.01, 39.44], [1.75, 5.05, 39.43], [-1.76, 5.05, 39.38], [1.77, 3.02, 36.35], [-0.0, 6.09, 36.3], [3.52, 6.05, 36.3], [-1.74, 3.01, 36.3], [-1.76, 5.05, 34.8], [3.54, 4.02, 33.3], [0.02, 4.05, 33.3], [1.75, 0.99, 33.29], [5.29, 0.98, 33.24], [-1.76, 5.07, 30.41], [0.05, 2.05, 30.01], [3.48, 2.05, 30.01], [1.76, 5.02, 30.02], [5.29, 1.0, 28.44], [3.51, 0.02, 25.91], [3.51, 6.06, 25.9], [-1.72, 3.04, 25.9], [1.77, 3.04, 27.29]], "relaxed_positions_A": [[1.76, 1.02, 7.42], [0.0, 2.04, 8.01], [0.01, 0.0, 9.61], [1.76, 1.02, 11.24], [0.0, 2.03, 11.78], [1.76, 1.02, 13.47], [0.0, 2.03, 14.03], [0.0, 0.0, 15.65], [1.76, 1.02, 17.26], [0.0, 2.03, 17.82], [1.76, 1.02, 19.54], [0.0, 2.03, 20.04], [-3.51, 6.09, 21.75], [1.76, 1.04, 23.22], [-0.11, 1.97, 24.06], [0.0, 4.07, 7.42], [-1.76, 5.09, 8.01], [-1.75, 3.06, 9.61], [0.0, 4.07, 11.24], [-1.76, 5.09, 11.78], [0.0, 4.07, 13.47], [-1.76, 5.09, 14.03], [-1.76, 3.05, 15.65], [0.0, 4.07, 17.26], [-1.76, 5.09, 17.82], [0.0, 4.07, 19.54], [-1.76, 5.08, 20.05], [-1.76, 3.07, 21.75], [0.03, 4.05, 23.21], [-1.76, 5.08, 24.26], [5.28, 1.02, 7.42], [3.52, 2.04, 8.01], [3.53, 0.0, 9.61], [5.29, 1.02, 11.24], [3.52, 2.03, 11.78], [5.28, 1.02, 13.47], [3.52, 2.03, 14.03], [3.52, 0.0, 15.65], [5.28, 1.02, 17.26], [3.52, 2.03, 17.82], [5.28, 1.02, 19.56], [3.52, 2.03, 20.04], [-0.02, 6.09, 21.75], [5.29, 1.02, 23.07], [3.63, 1.97, 24.06], [3.52, 4.07, 7.42], [1.76, 5.09, 8.01], [1.77, 3.06, 9.61], [3.52, 4.07, 11.24], [1.76, 5.09, 11.78], [3.52, 4.07, 13.47], [1.76, 5.09, 14.03], [1.76, 3.05, 15.65], [3.52, 4.07, 17.26], [1.76, 5.09, 17.82], [3.52, 4.06, 19.54], [1.76, 5.08, 20.04], [1.76, 3.05, 21.8], [3.5, 4.05, 23.22], [1.76, 5.21, 24.06], [-1.76, 5.07, 48.53], [0.03, 2.04, 48.53], [3.5, 2.04, 48.52], [1.76, 5.05, 48.54], [5.29, 1.0, 47.06], [-0.01, 6.08, 45.56], [3.54, 6.08, 45.56], [5.28, 3.05, 45.55], [1.76, 3.04, 45.43], [5.29, 1.0, 42.45], [3.52, 4.07, 42.39], [-0.01, 4.04, 42.39], [1.78, 1.0, 42.39], [1.77, 3.03, 40.89], [0.01, 2.0, 39.39], [3.54, 2.03, 39.39], [1.75, 5.07, 39.38], [-1.76, 5.07, 39.33], [1.76, 3.04, 36.31], [-0.0, 6.11, 36.25], [3.52, 6.07, 36.25], [-1.74, 3.03, 36.25], [-1.76, 5.07, 34.75], [3.54, 4.03, 33.25], [0.02, 4.06, 33.25], [1.75, 1.0, 33.25], [5.29, 1.0, 33.19], [-1.76, 5.07, 30.39], [0.05, 2.05, 30.05], [3.48, 2.05, 30.05], [1.77, 5.02, 30.05], [5.29, 1.01, 28.48], [3.51, 0.02, 25.93], [3.51, 6.08, 25.93], [-1.74, 3.04, 25.93], [1.76, 3.04, 27.34]], "largest_force_eV_per_A": 0.012}, "notes_on_the_results": {"warnings": ["The slab of CaMg₂N₂ carries a field, by which its levels are put 0.23 eV higher at the interface than in its middle. The values are less sure for that.", "In r²SCAN's narrower gaps the two crystals' bands overlap, so charge that passes between them may make the offsets too small."]}, "run_times": ["structure search with the learned potential PET-MAD and D3 (96 atoms): 136 s on 16 vCPUs (AMD EPYC).", "r²SCAN+rVV10 potentials and edges of a bulk crystal in our DFT code, 2 runs (5 to 9 atoms): 5 to 6 s each on 16 vCPUs (AMD EPYC).", "HSE06 band edges of a bulk crystal in our DFT code, 2 runs (5 to 9 atoms): 5 to 17 s each on 16 vCPUs (AMD EPYC, Intel Xeon).", "r²SCAN+rVV10 relaxation of a slab in our DFT code, 3 runs (36 to 96 atoms): 41 to 442 s each on 16 vCPUs (AMD EPYC, Intel Xeon).", "r²SCAN+rVV10 single point of a slab in our DFT code, 3 runs (36 to 96 atoms): 26 to 185 s each on 16 vCPUs (Intel Xeon)."]}